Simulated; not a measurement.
{"material": "amorphous Ge₃₂Si₂₀Sb₅Te₃₁S₁₂", "family": "chalcogenide glasses", "design": {"Ge": 32, "As": 0, "Sb": 5, "Si": 20, "Ga": 0, "chalcogens": {"Te": 72, "S": 28}}, "nominal_atomic_percent": {"Ge": 32, "Si": 20, "Sb": 5, "Te": 30.96, "S": 12.04}, "method": "One small cell of this glass, which a learned potential quenched from the melt. r²SCAN-D3 in the DFT code relaxed the atoms without spin, in a cell whose volume the potential had set, and HSE06 was run on the result. A gap lies between a cell's highest filled and lowest empty levels at Γ. The gap without tail states leaves about four orbitals per hundred atoms out of each band. The formation energy is from the elements' crystals, with no correction. The quench is many orders of magnitude faster than any real melt's, and the glass has no hydrogen or pores, so a deposited film may be denser or lighter. This composition may crystallise or unmix when it is really melted. In tests r²SCAN-D3 lowered the potential's resting cells by 20 to 75 meV/atom, so the potential's structures are approximate.", "check_against_measurements": "None of these values has been checked against measurements.", "atoms_in_the_cell": {"Ge": 26, "S": 10, "Sb": 4, "Si": 16, "Te": 25}, "shows_crystalline_order": false, "formation_energy_ev_per_atom": -0.001, "r2scan_gap_ev": 0.402, "r2scan_gap_without_tail_states_ev": 1.08, "hse06_gap_ev": 0.662, "hse06_gap_without_tail_states_ev": 1.404, "relaxation": {"converged": true, "steps": 14, "energy_change_ev": -2.284, "largest_force_left_ev_per_angstrom": 0.054}, "structure_from_the_learned_potential": {"cubic_cell_side_angstrom": 13.384, "positions_angstrom": {"Ge": [[0.618, 5.395, 0.811], [2.909, 5.511, 6.253], [8.24, 11.673, 2.464], [10.1, 11.717, 4.095], [4.372, 7.174, 1.304], [5.102, 2.82, 4.702], [0.718, 4.29, 6.881], [12.462, 3.024, 8.633], [2.726, 2.858, 3.345], [6.392, 8.763, 8.229], [0.41, 8.22, 6.483], [3.155, 0.407, 7.071], [9.634, 6.976, 9.953], [5.291, 9.521, 1.266], [12.316, 5.203, 12.315], [11.738, 3.098, 11.08], [12.547, 1.094, 12.241], [1.506, 3.115, 1.094], [7.135, 2.351, 1.244], [5.782, 5.675, 11.095], [2.51, 6.564, 13.151], [6.007, 10.893, 3.279], [4.995, 4.234, 6.8], [9.366, 12.387, 10.121], [0.487, 6.388, 3.159], [3.433, 4.809, 11.676]], "S": [[6.28, 2.086, 11.452], [12.965, 0.764, 8.296], [8.682, 2.389, 4.667], [7.693, 1.891, 8.259], [9.513, 2.706, 11.183], [2.218, 11.595, 6.847], [4.419, 3.099, 8.736], [10.389, 3.373, 7.719], [11.763, 12.159, 2.566], [0.6, 3.259, 4.649]], "Sb": [[7.204, 9.337, 12.685], [8.778, 0.245, 0.713], [4.385, 12.091, 11.555], [7.336, 12.135, 12.051]], "Si": [[0.643, 11.944, 5.483], [13.229, 9.753, 4.768], [4.627, 1.133, 12.519], [12.551, 6.144, 6.738], [7.177, 3.362, 3.48], [5.906, 1.696, 9.341], [11.831, 6.971, 8.868], [0.009, 6.467, 10.586], [12.819, 1.939, 1.098], [12.854, 0.547, 2.951], [12.413, 0.17, 6.347], [2.805, 2.606, 12.517], [10.556, 3.316, 4.16], [7.798, 5.413, 9.572], [8.902, 3.346, 9.261], [12.304, 1.893, 4.766]], "Te": [[0.963, 8.981, 2.653], [9.267, 9.609, 1.19], [1.141, 8.375, 11.816], [3.18, 5.662, 3.535], [1.787, 13.083, 3.474], [5.045, 0.798, 1.614], [7.08, 9.286, 4.935], [5.199, 12.734, 8.692], [1.488, 1.126, 10.961], [10.758, 5.774, 4.944], [12.619, 9.382, 8.517], [8.774, 9.456, 9.432], [7.013, 6.091, 7.273], [10.812, 3.479, 1.589], [5.292, 0.305, 5.318], [1.884, 5.124, 9.573], [11.382, 12.173, 11.849], [10.743, 9.258, 4.726], [3.198, 10.803, 0.461], [4.984, 8.164, 10.563], [2.979, 8.046, 6.85], [7.647, 5.797, 3.253], [10.232, 6.776, 12.502], [10.052, 12.734, 6.496], [6.425, 5.785, 0.335]]}}, "structure_relaxed_by_dft": {"cubic_cell_side_angstrom": 13.384, "positions_angstrom": {"Ge": [[0.653, 5.344, 0.819], [2.927, 5.649, 6.124], [8.253, 11.528, 2.339], [9.965, 11.669, 4.117], [4.21, 7.165, 1.29], [5.296, 2.517, 4.614], [0.978, 4.013, 7.136], [12.558, 2.76, 8.754], [2.727, 2.919, 3.338], [6.176, 8.637, 8.279], [0.489, 8.158, 6.517], [3.329, 0.184, 6.681], [9.697, 6.984, 10.006], [5.204, 9.51, 1.249], [12.417, 5.111, 12.278], [11.775, 2.944, 11.138], [12.44, 0.958, 12.394], [1.55, 3.058, 1.075], [7.492, 3.251, 0.982], [5.89, 5.718, 11.221], [2.473, 6.496, 13.022], [6.103, 10.762, 3.211], [5.039, 4.319, 6.549], [9.253, 12.176, 10.047], [0.312, 6.465, 3.114], [3.475, 4.768, 11.467]], "S": [[6.254, 2.164, 11.192], [12.59, 0.424, 8.536], [8.673, 2.646, 4.67], [7.76, 2.039, 8.155], [9.544, 2.591, 11.161], [2.198, 11.531, 6.976], [4.393, 3.237, 8.474], [10.577, 3.634, 7.928], [11.514, 12.238, 2.535], [0.668, 3.329, 4.547]], "Sb": [[7.217, 9.089, 12.81], [8.426, 0.131, 0.518], [4.34, 12.107, 11.515], [7.213, 11.848, 11.936]], "Si": [[0.599, 11.848, 5.602], [13.226, 9.702, 4.796], [4.708, 1.206, 12.355], [12.759, 5.962, 6.882], [7.197, 3.685, 3.433], [5.876, 1.848, 9.102], [11.928, 6.987, 8.899], [0.039, 6.517, 10.646], [12.869, 1.837, 1.219], [12.8, 0.439, 3.04], [12.394, 0.108, 6.456], [2.763, 2.534, 12.422], [10.684, 3.333, 4.276], [7.792, 5.466, 9.594], [8.956, 3.422, 9.294], [12.462, 1.857, 4.87]], "Te": [[0.835, 9.099, 2.55], [9.281, 9.381, 1.323], [1.08, 8.432, 11.911], [2.972, 5.776, 3.376], [1.718, 12.941, 3.555], [5.646, 1.226, 1.32], [6.742, 9.706, 5.382], [5.249, 12.885, 8.52], [1.442, 0.693, 11.235], [10.928, 5.791, 5.041], [12.683, 9.375, 8.529], [8.836, 9.392, 9.195], [7.07, 6.089, 7.209], [10.901, 3.4, 1.706], [5.562, 13.063, 4.91], [2.019, 5.512, 9.423], [10.897, 12.168, 12.344], [10.713, 9.311, 4.882], [3.368, 11.237, 0.684], [4.891, 8.087, 10.594], [3.139, 8.197, 6.596], [6.915, 6.14, 3.891], [10.164, 6.463, 12.549], [9.915, 13.076, 6.259], [6.477, 5.917, 0.553]]}}, "run_times": ["a learned potential's quench at 0.5 K/ps in LAMMPS, 4 melts to a run, 4 runs (400 atoms): 4,825 to 5,017 s each on 4 vCPUs (Intel Xeon).", "a learned potential's quench of 6 small cells in LAMMPS (81 atoms): 251 s on 4 vCPUs (AMD EPYC).", "r²SCAN-D3 relaxation, 6 runs (78 to 81 atoms): 132 to 422 s each on 16 vCPUs (AMD EPYC, Intel Xeon).", "r²SCAN-D3 single point, 6 runs (78 to 81 atoms): 6 to 15 s each on 16 vCPUs (AMD EPYC, Intel Xeon).", "HSE06 single point, 6 runs (78 to 81 atoms): 20 to 51 s each on 16 vCPUs (AMD EPYC, Intel Xeon)."]}